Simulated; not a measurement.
{"formula": "Ni15ZnSi4", "space_group": "P4/mmm", "property": "magnetic ground state among collinear orders", "method": {"name": "r²SCAN", "program": "dft", "known_error": "On metals of V to Ni other than oxides and halides in our tests, it told rightly whether a magnet has a net moment or is an antiferromagnet in 82 of 96, made strong magnets' net moments 14% too large on average, and gave moments to 13 of 22 that have no magnetic order. Its competing phases and elements may have used any of our builds. Put on one zero, their energies agreed within 0.13 meV per atom in nine of ten, but about one magnetic run in fifty ended in another state."}, "notes": ["The moments are spins alone, and a site's is that within a sphere whose radius is about 0.4 of its atom's shortest bond.", "A label such as Ni1 counts that element's sites, in the structure's order.", "Moments that are too large can reverse the polarisation's sign, as they do in iron.", "In our tests r²SCAN made most magnetic metals' net moments too large, a few by over half. A weak moment can be several times too large, and even a large one may not be real."], "caution": "Some of these results are doubtful; see the notes after them.", "structure": {"cell": {"a": 3.478, "c": 17.408}, "sites": [["Ni", "1a", 0, 0, 0], ["Ni", "2e", 0, 0.5, 0.5], ["Ni", "2g", 0, 0, 0.2035], ["Ni", "2g", 0, 0, 0.401], ["Ni", "4i", 0, 0.5, 0.1044], ["Ni", "4i", 0, 0.5, 0.3016], ["Zn", "1c", 0.5, 0.5, 0], ["Si", "2h", 0.5, 0.5, 0.2003], ["Si", "2h", 0.5, 0.5, 0.4005]], "relaxed_in": "r²SCAN", "starting_structure": "a guess, made by putting other elements into another crystal's structure, and relaxing or resizing it with learned potentials"}, "values": {"magnetic_order": "ferromagnetic", "kind_of_order_is_decided_in_this_method": false, "net_moment_μB_per_formula_unit": 2.61, "magnetisation_T": 0.14, "site_moments_μB": {"Ni1": 0.49, "Ni2": 0.05, "Ni3": 0.23, "Ni4": 0.08, "Ni5": 0.34, "Ni6": 0.14}, "spin_polarisation_at_fermi_level_percent": -65, "list_of_orders": [{"order": "parallel spins", "energy_meV_per_magnetic_atom": 0}, {"order": "spins opposed in all of the Ni3–Ni3 pairs at 10.32 Å", "energy_meV_per_magnetic_atom": 0.7}, {"order": "no moments", "energy_meV_per_magnetic_atom": 30}]}, "ground_state": {"method": "r²SCAN", "program": "dft", "energy_above_hull_meV_per_atom": 5}, "notes_on_the_results": {"notes": ["By their coarse meshes of k-points, the list's energies can be several meV off.", "The polarisation is averaged over about 0.1 eV, and is negative since it favours the minority spin.", "The magnetic order is undecided, since the lowest states are too close to rank with confidence. One of them has opposed spins and no net moment, and the values are for another.", "This is the lowest state found from 42 collinear starts. The list's distances and energies, per magnetic atom, are from rougher runs with fewer k-points, on the structure relaxed from parallel spins. With the full k-points, and relaxed only where that promised a gain, the best other state lies 1.0 meV per magnetic atom higher. The atoms that count as magnetic here are 1/3 of the Ni."]}}